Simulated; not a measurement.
{"material": "I4/mmm SrGa₄(112) on P4/nmm SnO(001)", "family": "metals on semiconductors and insulators", "design": {"substrate": "SnO", "film": "SrGa4", "fit": 1}, "method": "One abrupt interface between two stoichiometric slabs in vacuum, at 0 K, with the film strained to the substrate. Indices are on the axes of each space group's standard setting. Each crystal was relaxed beforehand in r²SCAN+rVV10 in VASP. The learned potential PET-MAD ranked its faces and endings, and with D3 chose the arrangement, and but for magnetic metals and some other magnets set the film's thinning and inner displacements and each slab's far face, which DFT holds as they are. r²SCAN+rVV10 in our DFT code (PAW, 480 eV, dipole correction) relaxed up to 6 Å on each side of the interface, and the same atoms of each slab alone, for up to three pairs of endings. The values are those of the pair with the highest work of separation less the cost of its two cuts, which is the potential's less what the bare slabs gain in DFT. Band edges are those of the unstrained bulk crystals in HSE06, plus any spin–orbit shift from r²SCAN in VASP, lined up by the atoms' potentials in each slab's middle, and followed to the interface along any field there.", "check_against_measurements": {"summary": "The barriers were compared with published measurements on 249 pairs, whatever face was measured and with a pair's two barriers related by its measured gap, and were 0.45 eV off for electrons and 0.53 for holes (root mean square), with the largest misses on wide gaps. Their differences between two substrates under one metal beat predicting none, though for electrons only narrowly without the gaps of over 5 eV, but those between two metals on one substrate didn't: they were 0.44 eV off against 0.38, though 70% of those measured at 0.2 eV or more had the right sign. The works were compared with those of 62 pairs, mostly from liquid drops on ceramics or glass and then raised by 28% (the median by which the solid metals' calculated surface energies exceed their liquids' measured surface tensions), and were 0.76 J/m² too high on average, most of all on nitrides, SiC and diamond, and their differences were worse than predicting none (1.04 against 0.54 J/m²). The dipole is unchecked. Where two metals' barriers were calculated to differ by 0.65 eV or more, the measured difference was typically a third of that, so a ranking of metals is the calculation's, and may not hold in real contacts. The 25 electron barriers that were calculated at 0.6 eV or less, with 1.5 eV or more for holes, were 0.5 eV too low on average. About a fifth of the library was added after this comparison: most of its magnets, ordered alloys and semimetals, every crystal of over 24 atoms, and those with Pr, Nd or a noble gas. Eleven electron barriers with those metals, seven of them Cr's, were then 0.77 eV off, or 0.43 without Cr on BN, which was 2.2 eV too low. Three more were stopped unfinished.", "properties": {"electron barrier": {"bar": "missed, with an error in a change of substrate of 0.63 eV, against a bar of 0.40 and 1.31 for predicting no change", "least_change_taken_as_resolved": "0.65 eV"}, "hole barrier": {"bar": "missed, with an error in a change of substrate of 0.80 eV, against a bar of 0.40 and 1.71 for predicting no change", "least_change_taken_as_resolved": "0.8 eV"}}, "failed": {"a barrier's change between two metals on one substrate": "an error of 0.44 eV, against a bar of 0.40 and 0.38 for predicting no change", "work of separation": "an error in a change of 1.04 J/m², against a bar of 0.45 and 0.54 for predicting no change"}}, "known_limit": "Against measurements of liquid metals on crystals with a gap, this method's works of separation did worse than predicting no change. They are those of ideal, clean faces, and can be many times the measured ones, above all on diamond, SiC and nitrides.", "warnings": ["Nothing tests how far the two crystals would react in time, or whether this interface could be grown. Other faces, endings or oxygen contents can give very different values."], "caution": "Some of these results are doubtful; see the notes after them.", "substrate": {"formula": "SnO", "space_group": "P4/nmm", "lattice_lengths_A": [3.797, 3.797, 4.771], "face": "(001)", "cells_in_the_ending": 1, "outer_planes_before_relaxing": "Sn, O₂ at 1.2 Å, Sn at 2.3 Å", "on_the_relaxed_bare_face": "each element's outermost atom lies at a depth of 0.0 Å for Sn and 1.2 Å for O", "hse06_gap_eV": 0.24, "r2scan_rvv10_gap_without_spin_orbit_coupling_eV": -0.01, "spin_orbit_coupling_included": true, "bare_ionisation_energy_eV": 4.37, "bare_electron_affinity_eV": 4.12}, "film": {"formula": "SrGa4", "space_group": "I4/mmm", "lattice_lengths_A": [4.405, 4.405, 10.643], "face": "(112)", "cells_in_the_ending": 1, "outer_planes_before_relaxing": "Ga, SrGa₂ at 0.6 Å, Ga at 1.3 Å, Ga at 2.7 Å", "on_the_relaxed_bare_face": "each element's outermost atom lies at a depth of 0.0 Å for Ga and 0.4 Å for Sr", "note": "The lattice lengths are the unstrained crystal's, and the bare levels the strained film's.", "bare_work_function_eV": 3.83}, "fit": "2 cells of SrGa₄(112) on 5 of SnO(001), with [3-1-1] along [120], in 72.1 Å² and 150 atoms; the film is strained by −2.6% and −3.6% in the plane and +2.7% along its normal", "values": {"electron_barrier_eV": -0.25, "hole_barrier_eV": 0.49, "work_of_separation_J_per_m2": 0.49, "shortest_distance_across_A": 2.76, "interface_dipole_eV": -0.05}, "standard_errors": {"electron_barrier_eV": 0.25, "hole_barrier_eV": 0.25, "interface_dipole_eV": 0.25}, "definitions": {"electron_barrier_eV": "The substrate's conduction edge less the Fermi level.", "hole_barrier_eV": "The Fermi level less the substrate's valence edge.", "work_of_separation_J_per_m2": "The energy to part the interface into two relaxed slabs, with the film still strained.", "shortest_distance_across_A": "The shortest distance between an atom of the substrate and one of the film.", "interface_dipole_eV": "How far joining raises the film's levels against the substrate's, from where a common vacuum level puts them.", "standard_errors": "Rough allowances for tied endings, a field in a slab, charge in r²SCAN's bands or a semimetal's gap on the k-mesh. They aren't statistical, and leave out the method's own error."}, "search": ["the learned potential PET-MAD, with D3's dispersion, relaxed 32 placings, and has a work of separation of 0.49 J/m² for this one", "SnO ends, before relaxing and in one cell of its face, in Sn, O₂ at 1.2 Å, Sn at 2.3 Å", "SrGa₄ ends, before relaxing and in one cell of its face, in Ga, SrGa₂ at 0.6 Å, Ga at 1.3 Å, Ga at 2.7 Å"], "other_endings": [], "bonding": "shortest distance across 2.76 Å (Ga–Sn, the film's atom first); contacts within 1.17 times their covalent radii and 0.7 Å of both atoms' shortest: Ga–Sn 1.4 per nm² at 2.76 Å, Sr–Sn 4.2 per nm² at 3.37–3.64 Å", "structure": {"cell_A": [[3.797, 7.594, 0.0], [-7.594, 3.797, 0.0], [0.0, 0.0, 50.4]], "symbols": "Sn O O Sn Sn O O Sn Sn O O Sn Sn O O Sn Sn O O Sn Sn O O Sn Sn O O Sn Sn O O Sn Sn O O Sn Sn O O Sn Sn O O Sn Sn O O Sn Sn O O Sn Sn O O Sn Sn O O Sn Sn O O Sn Sn O O Sn Sn O O Sn Sn O O Sn Sn O O Sn Sn O O Sn Sn O O Sn Sn O O Sn Sn O O Sn Sn O O Sn Ga Sr Ga Ga Ga Ga Sr Ga Ga Ga Ga Sr Ga Ga Ga Ga Sr Ga Ga Ga Ga Sr Ga Ga Ga Ga Sr Ga Ga Ga Ga Sr Ga Ga Ga Ga Sr Ga Ga Ga Ga Sr Ga Ga Ga Ga Sr Ga Ga Ga", "substrate_atoms": 100, "positions_from_the_learned_potential_A": [[-3.8, 5.7, 7.08], [-3.8, 3.8, 8.24], [-1.9, 5.7, 8.24], [-1.9, 3.8, 9.39], [-3.8, 5.7, 11.99], [-3.8, 3.8, 13.14], [-1.9, 5.7, 13.14], [-1.9, 3.8, 14.29], [-3.8, 5.7, 16.76], [-3.8, 3.8, 17.91], [-1.9, 5.7, 17.91], [-1.9, 3.8, 19.06], [-3.8, 5.7, 21.53], [-3.8, 3.8, 22.68], [-1.9, 5.7, 22.68], [-1.9, 3.8, 23.83], [-3.79, 5.73, 26.39], [-3.79, 3.77, 27.39], [-1.92, 5.69, 27.6], [-1.97, 3.77, 28.67], [-3.8, 9.5, 7.08], [-3.8, 7.6, 8.24], [-1.9, 9.5, 8.24], [-1.9, 7.6, 9.39], [-3.8, 9.49, 11.99], [-3.8, 7.59, 13.14], [-1.9, 9.49, 13.14], [-1.9, 7.59, 14.29], [-3.8, 9.49, 16.76], [-3.8, 7.59, 17.91], [-1.9, 9.49, 17.91], [-1.9, 7.59, 19.06], [-3.8, 9.49, 21.53], [-3.8, 7.59, 22.68], [-1.9, 9.49, 22.68], [-1.9, 7.59, 23.83], [-3.79, 9.5, 26.45], [-3.82, 7.63, 27.6], [-1.89, 9.48, 27.54], [-1.92, 7.59, 28.77], [-0.0, 1.9, 7.08], [-0.01, 0.0, 8.24], [-5.7, 5.7, 8.24], [-5.7, 3.8, 9.39], [-0.0, 1.9, 11.99], [0.0, 0.0, 13.14], [-5.7, 5.7, 13.14], [-5.7, 3.8, 14.29], [-0.0, 1.9, 16.76], [0.0, 0.0, 17.91], [-5.7, 5.7, 17.91], [-5.7, 3.8, 19.06], [-0.0, 1.9, 21.53], [0.0, 0.0, 22.68], [-5.7, 5.7, 22.68], [-5.7, 3.8, 23.83], [0.04, 1.89, 26.46], [-7.55, 3.81, 27.71], [-5.66, 5.7, 27.66], [-5.59, 3.76, 28.7], [-0.0, 5.7, 7.08], [-0.01, 3.8, 8.24], [1.89, 5.7, 8.24], [1.89, 3.8, 9.39], [-0.0, 5.7, 11.99], [-0.0, 3.8, 13.14], [1.9, 5.7, 13.14], [1.9, 3.8, 14.29], [-0.0, 5.7, 16.76], [-0.0, 3.8, 17.91], [1.9, 5.7, 17.91], [1.9, 3.8, 19.06], [-0.0, 5.7, 21.53], [-0.0, 3.8, 22.68], [1.9, 5.7, 22.68], [1.9, 3.8, 23.83], [0.0, 5.68, 26.46], [-0.01, 3.78, 27.64], [1.9, 5.74, 27.65], [-5.67, 7.57, 28.76], [-3.8, 1.9, 7.08], [-0.01, 7.6, 8.24], [-1.9, 1.9, 8.24], [1.89, 7.6, 9.39], [-0.0, 9.49, 11.99], [-0.0, 7.59, 13.14], [-1.9, 1.9, 13.14], [1.9, 7.59, 14.29], [-0.0, 9.49, 16.76], [-0.0, 7.59, 17.91], [-1.9, 1.9, 17.91], [1.9, 7.59, 19.06], [-0.0, 9.49, 21.53], [-0.0, 7.59, 22.68], [-1.9, 1.9, 22.68], [1.9, 7.59, 23.83], [-0.02, 9.44, 26.34], [0.01, 7.58, 27.61], [-1.9, 1.84, 27.51], [1.89, 7.63, 28.66], [-6.24, 5.36, 43.32], [1.58, 4.8, 42.96], [-0.85, 2.63, 42.93], [-3.56, 10.77, 42.91], [1.74, 8.02, 42.54], [-2.64, 9.7, 40.65], [-6.36, 5.31, 40.04], [2.63, 6.85, 40.22], [-2.04, 1.87, 40.21], [-4.33, 2.83, 39.57], [-1.22, 0.67, 37.99], [-3.05, 9.57, 37.38], [0.25, 9.15, 37.39], [1.23, 6.19, 37.37], [-6.79, 5.17, 36.78], [2.02, 4.92, 35.24], [2.15, 8.13, 34.65], [-5.96, 3.98, 34.57], [0.75, 2.78, 34.55], [-3.46, 9.44, 34.21], [-5.91, 5.43, 32.28], [-3.86, 3.02, 31.71], [-0.58, 2.69, 31.81], [-3.32, 10.79, 31.91], [2.05, 8.07, 31.33], [-0.54, 7.26, 43.32], [-4.12, 2.9, 42.96], [-2.75, 8.33, 42.93], [-1.66, 5.07, 42.91], [-3.96, 6.12, 42.54], [-0.75, 4.0, 40.65], [-0.66, 7.2, 40.04], [-3.06, 4.95, 40.22], [-3.94, 7.57, 40.21], [1.37, 4.72, 39.57], [-3.12, 6.36, 37.99], [-1.15, 3.87, 37.38], [-5.44, 7.25, 37.39], [-4.47, 4.29, 37.37], [-1.09, 7.07, 36.78], [-3.67, 3.03, 35.19], [-3.54, 6.24, 34.66], [-0.27, 5.88, 34.54], [-1.13, 8.5, 34.54], [-1.56, 3.73, 34.1], [-0.24, 7.35, 32.21], [1.84, 4.83, 31.98], [-2.54, 8.39, 31.9], [-1.42, 5.15, 31.85], [-3.66, 6.2, 31.29]], "relaxed_positions_A": [[-3.8, 5.7, 7.08], [-3.8, 3.8, 8.24], [-1.9, 5.7, 8.24], [-1.9, 3.8, 9.39], [-3.8, 5.7, 11.99], [-3.8, 3.8, 13.14], [-1.9, 5.7, 13.14], [-1.9, 3.8, 14.29], [-3.8, 5.7, 16.76], [-3.8, 3.8, 17.91], [-1.9, 5.7, 17.91], [-1.9, 3.8, 19.06], [-3.8, 5.7, 21.53], [-3.8, 3.8, 22.68], [-1.9, 5.7, 22.68], [-1.9, 3.8, 23.83], [-3.79, 5.74, 26.36], [-3.8, 3.78, 27.33], [-1.91, 5.69, 27.55], [-1.98, 3.77, 28.64], [-3.8, 9.5, 7.08], [-3.8, 7.6, 8.24], [-1.9, 9.5, 8.24], [-1.9, 7.6, 9.39], [-3.8, 9.49, 11.99], [-3.8, 7.59, 13.14], [-1.9, 9.49, 13.14], [-1.9, 7.59, 14.29], [-3.8, 9.49, 16.76], [-3.8, 7.59, 17.91], [-1.9, 9.49, 17.91], [-1.9, 7.59, 19.06], [-3.8, 9.49, 21.53], [-3.8, 7.59, 22.68], [-1.9, 9.49, 22.68], [-1.9, 7.59, 23.83], [-3.79, 9.5, 26.41], [-3.81, 7.63, 27.57], [-1.89, 9.49, 27.47], [-1.92, 7.58, 28.76], [-0.0, 1.9, 7.08], [-0.01, 0.0, 8.24], [-5.7, 5.7, 8.24], [-5.7, 3.8, 9.39], [0.0, 1.9, 11.99], [0.0, 0.0, 13.14], [-5.7, 5.7, 13.14], [-5.7, 3.8, 14.29], [0.0, 1.9, 16.76], [0.0, 0.0, 17.91], [-5.7, 5.7, 17.91], [-5.7, 3.8, 19.06], [0.0, 1.9, 21.53], [0.0, 0.0, 22.68], [-5.7, 5.7, 22.68], [-5.7, 3.8, 23.83], [0.04, 1.91, 26.4], [-7.56, 3.82, 27.63], [-5.66, 5.71, 27.6], [-5.59, 3.77, 28.66], [-0.0, 5.7, 7.08], [-0.01, 3.8, 8.24], [1.89, 5.7, 8.24], [1.89, 3.8, 9.39], [0.0, 5.7, 11.99], [0.0, 3.8, 13.14], [1.9, 5.7, 13.14], [1.9, 3.8, 14.29], [0.0, 5.7, 16.76], [0.0, 3.8, 17.91], [1.9, 5.7, 17.91], [1.9, 3.8, 19.06], [0.0, 5.7, 21.53], [0.0, 3.8, 22.68], [1.9, 5.7, 22.68], [1.9, 3.8, 23.83], [-0.0, 5.68, 26.41], [-0.02, 3.78, 27.58], [1.91, 5.75, 27.58], [-5.66, 7.57, 28.74], [-3.8, 1.9, 7.08], [-0.01, 7.6, 8.24], [-1.9, 1.9, 8.24], [1.89, 7.6, 9.39], [0.0, 9.49, 11.99], [0.0, 7.59, 13.14], [-1.9, 1.9, 13.14], [1.9, 7.59, 14.29], [0.0, 9.49, 16.76], [0.0, 7.59, 17.91], [-1.9, 1.9, 17.91], [1.9, 7.59, 19.06], [0.0, 9.49, 21.53], [0.0, 7.59, 22.68], [-1.9, 1.9, 22.68], [1.9, 7.59, 23.83], [-0.03, 9.45, 26.28], [0.03, 7.58, 27.52], [-1.9, 1.85, 27.43], [1.89, 7.64, 28.59], [-6.22, 5.36, 43.33], [1.59, 4.8, 42.96], [-0.83, 2.63, 42.93], [-3.55, 10.77, 42.92], [1.75, 8.02, 42.55], [-2.63, 9.7, 40.66], [-6.34, 5.31, 40.05], [2.65, 6.85, 40.23], [-2.03, 1.87, 40.21], [-4.32, 2.83, 39.58], [-1.21, 0.67, 38.0], [-3.04, 9.57, 37.39], [0.27, 9.15, 37.4], [1.24, 6.19, 37.38], [-6.77, 5.17, 36.79], [1.98, 4.9, 35.22], [2.14, 8.12, 34.66], [-5.97, 3.98, 34.54], [0.75, 2.76, 34.49], [-3.45, 9.42, 34.17], [-5.88, 5.42, 32.26], [-3.88, 3.0, 31.65], [-0.57, 2.71, 31.76], [-3.3, 10.79, 31.86], [2.06, 8.07, 31.31], [-0.53, 7.26, 43.33], [-4.1, 2.9, 42.96], [-2.73, 8.33, 42.93], [-1.65, 5.08, 42.92], [-3.94, 6.12, 42.55], [-0.73, 4.01, 40.66], [-0.65, 7.21, 40.05], [-3.05, 4.95, 40.23], [-3.93, 7.57, 40.21], [1.38, 4.73, 39.58], [-3.11, 6.36, 38.0], [-1.14, 3.87, 37.39], [-5.43, 7.25, 37.4], [-4.45, 4.29, 37.38], [-1.08, 7.07, 36.79], [-3.69, 3.01, 35.18], [-3.55, 6.22, 34.64], [-0.27, 5.9, 34.5], [-1.12, 8.48, 34.5], [-1.56, 3.74, 34.07], [-0.27, 7.35, 32.18], [1.81, 4.82, 31.94], [-2.57, 8.39, 31.89], [-1.46, 5.14, 31.85], [-3.67, 6.2, 31.15]], "largest_force_eV_per_A": 0.052}, "notes_on_the_results": {"warnings": ["r²SCAN all but closes SnO's gap, so its edges are less sure.", "The Fermi level has reached r²SCAN's own conduction band, whose carriers hold it back, so the barriers are less sure. The edges are read just behind the relaxed atoms.", "A negative barrier's size isn't reliable, since the edges were corrected after the charge had settled, and the k-mesh misses the band's extremum. It means that there is little or no barrier, and that the other is about the gap."]}, "run_times": ["structure search with the learned potential PET-MAD and D3 (150 atoms): 304 s on 16 vCPUs (AMD EPYC).", "r²SCAN+rVV10 potentials and edges of a bulk crystal in our DFT code (4 atoms): 7 s on 16 vCPUs (Intel Xeon).", "HSE06 band edges of a bulk crystal in our DFT code (4 atoms): 8 s on 16 vCPUs (AMD EPYC).", "r²SCAN+rVV10 relaxation of a slab in our DFT code, 3 runs (50 to 150 atoms): 43 to 426 s each on 16 vCPUs (Intel Xeon).", "r²SCAN+rVV10 single point of a slab in our DFT code (150 atoms): 158 s on 60 vCPUs (Intel Xeon).", "r²SCAN+rVV10 single point of a slab in our DFT code, 2 runs (50 to 100 atoms): 56 to 148 s each on 16 vCPUs (Intel Xeon)."]}